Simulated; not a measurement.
{"formula": "Ca7Ge2NbN9", "space_group": "P2_1/m", "property": "pair of antisites", "of": {"defect": "Ge and Nb on each other's sites", "charge": 0}, "method": {"name": "r²SCAN supercell, relaxed in a fixed cell", "program": "dft", "known_error": "It wasn't checked against measurement; in our tests larger cells changed it by up to 0.52 eV, and may change it by more where the two atoms aren't neighbours or leave their sites."}, "notes": ["Two nearby atoms of unlike elements, from among Ca, Ge and Nb, were exchanged in a supercell of 76 atoms that repeats every 10.6 Å, and all atoms were relaxed in the fixed cell.", "Only the neutral defect was calculated, though in a crystal with a gap a charged one may cost less.", "An element's sites are numbered in the order in which the structure lists them.", "The remaining notes are on the crystal's structure and ground state.", "The gap in r²SCAN is typically 20 to 30% too narrow, by our tests."], "values": {"energy_to_exchange_two_nearby_atoms_eV": 1.48}, "structure": {"cell": {"a": 6.064, "b": 10.076, "c": 9.06, "beta": 92.86}, "sites": [["Ca", "2e", 0.0869, 0.25, 0.2006], ["Ca", "4f", 0.0687, 0.5767, 0.1701], ["Ca", "4f", 0.2482, 0.0769, 0.5063], ["Ca", "4f", 0.4288, 0.5602, 0.835], ["Ge", "2e", 0.3202, 0.25, 0.945], ["Ge", "2e", 0.5445, 0.25, 0.7211], ["Nb", "2e", 0.7219, 0.25, 0.4355], ["N", "2e", 0.2301, 0.25, 0.7361], ["N", "2e", 0.4444, 0.25, 0.3316], ["N", "2e", 0.6371, 0.25, 0.9274], ["N", "4f", 0.117, 0.6011, 0.6575], ["N", "4f", 0.2275, 0.0926, 0.0246], ["N", "4f", 0.36, 0.6042, 0.3747]], "relaxed_in": "r²SCAN", "starting_structure": "a guess, made by putting other elements into another crystal's structure, and relaxing or resizing it with learned potentials"}, "ground_state": {"method": "r²SCAN", "program": "dft", "energy_above_hull_meV_per_atom": 0, "magnetic_order": "none"}, "notes_on_the_results": {"notes": ["The cheapest pair is Ge1–Nb (5.33 Å), whose exchange takes 1.48 eV.", "The mean distance to the atoms that were nearest to each site goes from 1.89 to 1.95 Å with Nb on Ge1's site (4 N) and from 1.96 to 1.90 Å with Ge on Nb's site (3 N). The distances that shorten by 0.4 Å or more, to under 3.6 Å, are 1 Ca–N from 2.87 to 2.36 Å, 1 Ca–N from 3.90 to 3.48 Å, 1 N–N from 3.63 to 3.22 Å, 2 N–N from 3.80 to 3.40 Å and 1 N–N from 4.23 to 3.53 Å. In all, 2 N move by 0.6 Å.", "The crystal's gap in r²SCAN is 2.63 eV, and the swap leaves no level deep in it, and no free electrons or holes.", "One Ca lies 6.3 Å away, about as far as the supercell reaches, yet its bond to one N, which is 5.1 Å from the defect, goes from 2.87 to 2.73 Å. So the distortion may be that of the defect and its copies together, and a lone one's may differ. A learned potential (PET-OMat) gave DFT its first guesses. It also pushed the atoms around this pair to look for other minima, and the lowest that it reached in that way led DFT to the form that counts. Also relaxed: Ge2–Nb (2.85 Å) from a pushed guess, 0.12 eV higher; Ge1–Nb (4.96 Å) from a pushed guess, 0.25 eV higher; Ca1–Nb (3.15 Å), 0.35 eV higher; Ge2–Nb (2.85 Å) from its first guess, 0.49 eV higher; Ge1–Nb (5.33 Å) from its first guess, 0.53 eV higher; Ge1–Nb (4.96 Å) from its first guess, 0.71 eV higher. Further pairs were relaxed only with that potential, which puts Ca3–Nb (3.34 Å), Ca3–Nb (3.67 Å), Ca3–Nb (3.45 Å) and 15 more higher, though it can misrank them, but can't rule out Ca4–Nb (3.21 Å)."]}, "run_times": {"this_property": ["The learned potential PET-OMat, relaxations of a supercell with an antisite pair (76 atoms, 23 defect positions): 2.4 min on 16 vCPUs (AMD EPYC).", "r²SCAN relaxation in a fixed cell, 8 runs (76 atoms, 9 k-points): from 30 s (6 steps) to 79 s (5 steps) on 16 vCPUs, summing to 5.6 min.", "r²SCAN single point, 17 runs: from 12 s (38 atoms, 32 k-points) to 1.7 min (76 atoms, 9 k-points, spin-polarised) on 16 vCPUs, summing to 16 min.", "r²SCAN single point (38 atoms, 18 k-points): 19 s on 4 vCPUs (AMD EPYC).", "Together these used 6.3 vCPU-hours.", "Its runs, timed or not, include those on the perfect crystal."]}}